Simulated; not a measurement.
{"film": "amorphous In–Ga–Zn oxide (In:Ga:Zn = 1:3:6)", "defect": "one F in place of an O", "series": "F atoms in place of O in amorphous In–Ga–Zn oxide (In:Ga:Zn = 1:3:6), from site to site", "method": "Plane-wave PAW DFT in our DFT code, at the one k-point (¼, ¼, ¼) and at the film's own fixed lattice. r²SCAN found the structures, with the middle of a smooth cutoff at 330 eV in the searches and then at 540 eV. HSE06, DD-PBE0 and HISS are single points at those structures, at 510 eV. DD-PBE0 has 1/ε∞ = 0.288 of exact exchange, by the film's calculated ε∞, and HISS is a double range-separated hybrid. An even number of electrons was relaxed without spin, and then tested for a lower magnetic state in r²SCAN, but not in the hybrids. \"HSE06, relaxed\" is no single point, but has each structure converged again in HSE06. At each charge DFT relaxed starting structures about the site. Where a first round of those gave a form of the wanted sort, with an even number of electrons, a learned potential proposed more. The lowest form of that sort was taken, which needn't be the lowest in the cell. Where hops were searched, it then settled, step by step, into any lower minimum that it reaches with its charge kept, either over less than 0.2 eV or, if that minimum is no hop away, by a way no higher than its lowest hop. The film wasn't annealed about it. At +1 it's the ion F⁻ at the chosen O's site, or within 2.5 Å of it. At −1, r²SCAN searched for a form that traps two further electrons on metals, of which one lies within 4.2 Å of that site or of the ion. Where there is none, or the level (+1/−1) lies over the conduction edge, it's a shallow donor as far as this search shows, and any such trap is at most metastable. Its starts had the ion at or beside its site, so that form and level are for an ion that has had no time to diffuse away. Parting into a neutral vacancy and a distant ion is often lower, and is estimated apart, where both were calculated. That adds the vacancy's formation energy to that of the added ion that is its cell's lowest in r²SCAN, with no interaction or barrier. Charge 0 wasn't searched, since all three traps of one electron that we tested gave it to the band in a larger cell. A hop moves the defect by over 1.5 Å, or changes which anions are bonded to each other. It keeps its charge all the way, and in r²SCAN has a barrier back of at least 0.15 eV. Ways on which the charge leaves for a band weren't aimed at, and don't count. A move of under 2.5 Å counts only if the ion both loses a metal and gains one. Changing places with an O was hardly searched. A hop may only cross the void that it's in, and leaving that can take several times as much, so the lowest doesn't show how mobile it is. Its hops were aimed at places between the film's atoms. Most leave its own site vacant, though an O may move in. Those by way of a second vacancy, which may be far lower, weren't searched. A hop's barrier is r²SCAN's highest saddle over the start, with no zero-point energy or correction for images. Where it has several, those within 0.1 eV of that one were tested too, and some lower ones, as where its prefactor is large. Its rate adds the waiting time over any of them that lengthens the wait by a quarter or more in some method. An untested one may still be the slowest. A rate is along that one way, and counts no time in any minimum but the start. A hop's end may fall further. A single hop may be undone, so these aren't the activation energies of diffusion. Climbing-image nudged elastic bands (NEBs) ran towards the likeliest neighbouring minima. A saddle was sought at each hump, and any that converged was relaxed down both sides, until saddles, or NEBs with no hump, joined the two ends, or a few rounds had run. The lowest hops found are given, with each sort of end in turn. Rates are from harmonic transition-state theory with quantum modes and no thermal expansion, times Skodje and Truhlar's tunnelling factor for a parabolic barrier. A prefactor is one saddle's rate divided by exp(−barrier/kT), so it includes the zero-point energy, which the barrier leaves out. Every method's rate has r²SCAN's prefactor, in which any other mode within 15 cm⁻¹ of zero counts as 15. The modes are the whole cell's, at the lower cutoff. Structures and charges are r²SCAN's. A way that was still unjoined after a few rounds of NEBs was dropped, unless those put it under every joined hop, in which case more were run. In, Ga and Zn count as bonded to O, F or N within 2.65, 2.35 and 2.5 Å, and to Cl within 0.35 more. Two anions are bonded within 2.1 Å, or 2.3 with Cl. A metal's count of O leaves out an added O₂. Its bond to O is broken or made if it passes that length by 0.15 Å on both sides.", "film's_making": "The film is modelled by 8 cubic, periodic and stoichiometric cells of 154 atoms, with no surface and no hydrogen of their own. A learned potential cooled each from a melt, at 10 K/ps from 1,900 to 700 K, at no pressure. r²SCAN relaxed the cells to zero pressure, though a cube keeps a shear stress of about 1 GPa, and aged them: it put a vacancy (neutral, and +2) or a proton at each O, or a hydride beside each metal atom, relaxed, undid that and relaxed again, and kept any form that was over 0.04 eV lower with no O–O or metal–metal bond. A wider search can still find lower ones. A sputtered or ALD film isn't made so, and its structure may differ.", "known_errors": "At 14 sites of seven such defects in two compositions, r²SCAN's search was repeated with about twice the starts and paths. Two, of F and Cl in an O's place, found lower starts and hadn't ended. Of the others' 14 lowest barriers, eight stayed within 0.05 eV, and six fell, by 3 to 23%, so a lower hop is often missed. Converged again in cells four times as large, in r²SCAN at the lower cutoff, 13 barriers moved by 0.06 eV (root mean square; 4% of their mean), and one of them by about 20%. Another, which moves 26 atoms, didn't converge there. At the same structures, 94 r²SCAN barriers, none of them O₂'s, differed in VASP by 0.05 eV (root mean square; 4% of their mean), and the oxide ion's by 9%. Against the RPA at the same structures, 131 barriers of F, Cl, N₂ and the oxide ion differed by 8% in r²SCAN, 4% in HSE06, 5% in DD-PBE0 and 14% in HISS (root mean squares, over their mean of 1.3 eV). These defects' prefactors weren't tested, and nor was the harmonic approximation.", "lab_check": "We know of no measured barrier or rate that is surely this defect's, so these values are unchecked.", "cell": {"atoms": "In7 Ga21 Zn42 O84", "side_Å": 12.48, "film's_density_g/cm³": 5.44}, "site": "cell 8, site 103 (Ga2Zn), an O that was chosen at random, apart from its cell's others", "charges": [{"charge": "+1", "start": {"it_is": "a fluoride ion", "its_anions": [{"atom": "F", "its_metals_(and_how_many_O_each_has)": "Ga at 1.91 Å (3 O), Ga at 1.92 Å (3 O)", "Bader_charge_e": -0.79}]}, "search": "18 relaxations at neighbouring places, 13 NEBs and 10 saddles, some of which may be the same", "hops": [{"hop": "F moves to another place", "its_move_Å": 3.92, "its_metals": {"kept": "none", "lost": "Ga2", "gained": "In2Zn"}, "from_its_site_at_the_start_and_the_end_Å": [0.1, 3.8], "an_O_ends_within_1_Å_of_where_it_was": false, "saddles_on_the_way": 2, "film's_change": {"furthest_move": "F by 3.92 Å", "move_over_0.5_Å": "1 F, 6 O, 2 Ga and 1 Zn", "bonds_broken": "1 In–O and 2 Zn–O", "bonds_made": "1 Ga–O and 4 Zn–O"}, "saddle": {"its_unstable_mode_moves_most": "F", "its_anions": [{"atom": "F", "its_metals_(and_how_many_O_each_has)": "Ga at 2.03 Å (4 O), In at 2.13 Å (5 O), Zn at 2.28 Å (4 O)", "Bader_charge_e": -0.81}], "atoms_within_3.5_Å_of_the_moving_F_xyz": "F 0.00 0.00 0.00; Ga -0.62 1.82 0.66; In -0.31 -1.24 1.70; Zn 1.23 0.96 -1.66; O -0.09 2.20 -1.14; O -1.21 0.68 2.08; O -0.85 -2.43 -0.21; Ga -0.51 -1.81 -1.90; O 1.01 -1.02 -2.35; O 2.75 0.31 -0.72; O 0.91 2.61 1.40; O 1.41 -0.69 2.77; Ga 2.63 -1.36 -1.39; Zn -2.08 2.17 -1.61", "imaginary_wavenumber_cm⁻¹": 36}, "end": {"it_is": "a fluoride ion", "its_anions": [{"atom": "F", "its_metals_(and_how_many_O_each_has)": "In at 2.19 Å (5 O), In at 2.27 Å (5 O), Zn at 2.42 Å (4 O)", "Bader_charge_e": -0.8}]}, "end_over_the_start_eV": {"r²SCAN": 1.66, "HSE06": 1.76, "DD-PBE0": 1.8, "HISS": 1.93, "HSE06, relaxed": 1.75}, "barrier_eV": {"r²SCAN": 1.83, "HSE06": 1.88, "DD-PBE0": 1.9, "HISS": 2.01, "HSE06, relaxed": 1.88}, "barrier's_range_across_methods": {"eV": 0.18, "percent_of_their_mean": 10}, "zero-point_change_eV": -0.03, "rates": {"100 °C": {"prefactor_THz": 14.0, "log10_of_the_rate_per_second": {"r²SCAN": -11.5, "HSE06": -12.2, "DD-PBE0": -12.5, "HISS": -14.0, "HSE06, relaxed": -12.2}, "range_in_decades": 2.4}, "250 °C": {"prefactor_THz": 13.0, "log10_of_the_rate_per_second": {"r²SCAN": -4.5, "HSE06": -5.0, "DD-PBE0": -5.2, "HISS": -6.2, "HSE06, relaxed": -5.0}, "range_in_decades": 1.7}, "400 °C": {"prefactor_THz": 12.0, "log10_of_the_rate_per_second": {"r²SCAN": -0.6, "HSE06": -1.0, "DD-PBE0": -1.1, "HISS": -2.0, "HSE06, relaxed": -1.0}, "range_in_decades": 1.4}}}], "barriers_of_the_other_hops_that_were_found,_in_r²SCAN_at_the_lower_cutoff_eV": [2.3, 2.43], "notes": ["r²SCAN's search also met a minimum 0.56 eV under the start, with the defect 2.9 Å away and 3 of the atoms moved by over 0.5 Å."]}], "note_on_the_runs": "A run of rough relaxations has up to four, with the time of all and the steps of the longest.", "run_times": ["rough r²SCAN relaxations of a search, in our DFT code, 5 runs (154 atoms): 389 to 2,913 s each on 4 vCPUs (AMD EPYC, Intel Xeon).", "rough r²SCAN bands, with their saddles and descents, in our DFT code, 13 runs (154 atoms): 366 to 5,800 s each on 4 vCPUs (AMD EPYC, Intel Xeon).", "r²SCAN saddle search and single point, in our DFT code (154 atoms): 395 s on 8 vCPUs (Intel Xeon).", "single points in HSE06, DD-PBE0, HISS, with the search for lower states, in our DFT code, 2 runs (154 atoms): 37 to 40 s each on one H100.", "HSE06 saddle search and single point, in our DFT code (154 atoms): 78 s on one H100.", "r²SCAN relaxation and single point, in our DFT code (154 atoms): 142 s on 8 vCPUs (AMD EPYC).", "HSE06 relaxation and single point, in our DFT code (154 atoms): 23 s on one H100.", "the whole cell's rough r²SCAN force constants, by finite differences, in our DFT code, 2 runs (154 atoms): 170 s each on one H100."]}